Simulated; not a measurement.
{"formula": "Ag2MgZr2F14", "space_group": "C2/m", "property": "a calculation that gave no result", "of": {"calculation": "a fit to the energies of spin orders", "settings": {"transition": "Néel"}}, "method": {"name": "a fit to the energies of spin orders, for the crystal as relaxed in r²SCAN", "program": "The DFT code for the ground state"}, "notes": ["The remaining notes are on the crystal's structure and ground state.", "r²SCAN can choose the wrong magnetic order, or give one to a crystal that really has none."], "caution": "The crystal's structure or ground state is in some doubt; see the notes after the results.", "structure": {"cell": {"a": 8.971, "b": 6.626, "c": 9.157, "beta": 91.02}, "sites": [["Ag", "4i", 0.1921, 0, 0.3872], ["Mg", "2a", 0, 0, 0], ["Zr", "4i", 0.3899, 0, 0.7965], ["F", "2b", 0, 0.5, 0], ["F", "2c", 0, 0, 0.5], ["F", "4i", 0.1892, 0, 0.8889], ["F", "4i", 0.4026, 0, 0.2863], ["F", "8j", 0.0848, 0.2019, 0.1396], ["F", "8j", 0.1855, 0.3198, 0.3779]], "relaxed_in": "r²SCAN", "starting_structure": "a guess, made by putting other elements into another crystal's structure, and relaxing or resizing it with learned potentials"}, "ground_state": {"method": "r²SCAN", "program": "dft", "energy_above_hull_meV_per_atom": 3, "magnetic_order": "antiferromagnetic"}, "notes_on_the_results": {"notes": ["The calculation in r²SCAN gave no ordering temperature. The couplings were to be fitted to the energies of collinear orders. 16 runs were made, in cells of up to 38 atoms, of which 11 are left out, for moments that changed their sizes or directions. The k-meshes have 16 to 32 points. That leaves too few to fix the couplings, so there are no values. Spins that turn over or change size with their order don't follow a Heisenberg model.", "The remaining notes are on the crystal's structure and ground state.", "Without a U, the gap in r²SCAN of a compound with moments on an open d shell can be several times too narrow."]}, "run_times": {"this_calculation": ["r²SCAN single point, 24 runs (38 atoms, 16 k-points, spin-polarised): 8 to 19 s each on 16 vCPUs (AMD EPYC), summing to 5.4 min.", "r²SCAN single point, 3 runs (19 atoms, 32 k-points, spin-polarised): 14 to 21 s each on 4 vCPUs (AMD EPYC), summing to 52 s.", "Together these used 89 vCPU-minutes."]}}